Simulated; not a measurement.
{"material": "C2/c YNbO₄(22-1) on Fd-3m Si(111)", "family": "junctions of semiconductors and insulators", "design": {"substrate": "Si", "film": "YNbO4", "fit": 1}, "method": "One abrupt interface between two stoichiometric slabs in vacuum, at 0 K, with the film strained to the substrate. Indices are on the axes of each space group's standard setting. Each crystal was relaxed beforehand in r²SCAN+rVV10 in VASP. The learned potential PET-MAD ranked its faces and endings, and with D3 chose the arrangement, and but for magnetic metals and some other magnets set the film's thinning and inner displacements and each slab's far face, which DFT holds as they are. r²SCAN+rVV10 in our DFT code (PAW, 480 eV, dipole correction) relaxed up to 6 Å on each side of the interface, and the same atoms of each slab alone, for up to three pairs of endings. The values are those of the pair with the highest work of separation less the cost of its two cuts, which is the potential's less what the bare slabs gain in DFT. A bare slab of diamond, Si, Ge or SiC is then run again, as a single point, from parallel and opposed spins on its atoms that lack a fourth neighbour. If that lowers it by over 0.02 J/m², the joined cell is run from the same start. A cell that spin lowers by over 0.005 J/m², and leaves with a force of over 0.3 eV/Å, is relaxed again with it, and each cell's lowest state counts. That is done for the first pair of endings, and for any other that trails it by less than the first's bare slabs gain plus 0.15 J/m², and their ranking then counts each joined cell's gain too. Band edges are those of the unstrained bulk crystals in HSE06, plus any spin–orbit shift, lined up by the atoms' potentials in each slab's middle, and followed to the interface along any field there. The spin–orbit shifts of YNbO₄ are from r²SCAN in VASP.", "check_against_measurements": {"summary": "The valence offsets were compared with published measurements on 103 pairs, whatever face was measured, and the conduction offsets on 40, many of them derived from measured gaps. They were 0.91 and 0.93 eV off (root mean square). Half of the valence offsets were within 0.38 eV, but 19 missed by over 1 eV, and the worst by 3.9 eV. Sorted afterwards, those with a face that is said to be made neutral by a partly filled plane, or with a warning of a field, did no better than predicting no change, and those with a gap of over 6 eV were about 1.2 eV off. The work and the dipole are unchecked. About a fifth of the library was added after this comparison: most of its magnets, ordered alloys and semimetals, every crystal of over 24 atoms, and those with Pr, Nd or a noble gas.", "properties": {"valence offset": {"bar": "missed, with a mean error in a change of 0.92 eV, against a bar of 0.35 and 1.76 for predicting no change", "least_change_taken_as_resolved": "0.95 eV"}, "conduction offset": {"bar": "missed, with a mean error in a change of 0.70 eV, against a bar of 0.35 and 1.42 for predicting no change", "least_change_taken_as_resolved": "0.95 eV"}}}, "known_limit": "Our DFT code often warns that a k-mesh, which is shifted off Γ, lacks the crystal's symmetry. For 107 bulk crystals with that warning, the HSE06 gaps were within 0.1 eV of VASP's. Its effect on the slabs is untested.", "warnings": ["Nothing tests how far the two crystals would react in time, or whether this interface could be grown. Other faces, endings or oxygen contents can give very different values."], "caution": "Some of these results are doubtful; see the notes after them.", "substrate": {"formula": "Si", "space_group": "Fd-3m", "lattice_lengths_A": [5.431, 5.431, 5.431], "face": "(111)", "cells_in_the_ending": 1, "outer_planes_before_relaxing": "Si, Si at 0.8 Å", "hse06_gap_eV": 1.12, "r2scan_rvv10_gap_without_spin_orbit_coupling_eV": 0.72, "spin_orbit_coupling_included": false, "bare_ionisation_energy_eV": 5.17, "bare_electron_affinity_eV": 4.05}, "film": {"formula": "YNbO4", "space_group": "C2/c", "lattice_lengths_A": [7.042, 10.927, 5.073], "face": "(22-1)", "cells_in_the_ending": 1, "outer_planes_before_relaxing": "O, O₃ at 1.1 Å, Y₂Nb₂ at 1.7 Å, O₃ at 2.3 Å", "on_the_relaxed_bare_face": "each element's outermost atom lies at a depth of 0.0 Å for O, 1.6 Å for Nb and 1.8 Å for Y", "note": "The lattice lengths are the unstrained crystal's, and the bare levels the strained film's.", "hse06_gap_eV": 5.18, "r2scan_rvv10_gap_without_spin_orbit_coupling_eV": 4.1, "spin_orbit_coupling_included": true, "bare_ionisation_energy_eV": 8.07, "bare_electron_affinity_eV": 2.89}, "fit": "1 cell of YNbO₄(22-1) on 4 of Si(111), with [1-10] along [1-21], in 51.1 Å² and 152 atoms; the film is strained by +3.0% and +0.4% in the plane and −1.1% along its normal", "values": {"valence_offset_eV": -4.42, "conduction_offset_eV": -0.35, "work_of_separation_J_per_m2": 1.66, "shortest_distance_across_A": 1.7, "interface_dipole_eV": -1.52, "alignment": "staggered (type II), with the lower conduction edge in YNbO₄ and the higher valence edge in Si"}, "standard_errors": {}, "definitions": {"valence_offset_eV": "The film's valence edge less the substrate's.", "conduction_offset_eV": "The film's conduction edge less the substrate's.", "work_of_separation_J_per_m2": "The energy to part the interface into two relaxed slabs, with the film still strained.", "shortest_distance_across_A": "The shortest distance between an atom of the substrate and one of the film.", "interface_dipole_eV": "How far joining raises the film's levels against the substrate's, from where a common vacuum level puts them."}, "search": ["the learned potential PET-MAD, with D3's dispersion, relaxed 32 placings, and has a work of separation of 1.87 J/m² for this one", "Si ends, before relaxing and in one cell of its face, in Si, Si at 0.8 Å", "YNbO₄ ends, before relaxing and in one cell of its face, in O, O₃ at 1.1 Å, Y₂Nb₂ at 1.7 Å, O₃ at 2.3 Å", "the far face of Si, away from the interface, is capped with hydrogen, which the count of atoms includes"], "other_endings": [], "bonding": "shortest distance across 1.70 Å (O–Si, the film's atom first); contacts within 1.17 times their covalent radii and 0.7 Å of both atoms' shortest: O–Si 3.9 per nm² at 1.70–1.75 Å, Y–Si 3.9 per nm² at 2.96–3.00 Å", "structure": {"cell_A": [[0.0, 6.652, 0.0], [-7.681, 0.0, 0.0], [0.0, 0.0, 60.48]], "symbols": "Si Si Si Si Si Si Si Si Si Si Si Si Si Si Si Si H Si Si Si Si Si Si Si Si Si Si Si Si Si Si Si Si H Si Si Si Si Si Si Si Si Si Si Si Si Si Si Si Si H Si Si Si Si Si Si Si Si Si Si Si Si Si Si Si Si H O O O O Nb Y Y Nb O O O O O O O O Nb Y Y Nb O O O O O O O O Nb Y Y Nb O O O O O O O O Nb Y Y Nb O O O O O O O O Nb Y Y Nb O O O O O O O O Nb Y Y Nb O O O O O O O O Nb Y Y Nb O O O O", "substrate_atoms": 68, "positions_from_the_learned_potential_A": [[-3.83, 0.0, 8.46], [-1.91, 1.11, 9.22], [-1.91, 1.11, 11.57], [-3.83, 2.22, 12.35], [-3.84, 2.22, 14.69], [-3.84, -0.0, 15.48], [-3.84, -0.0, 17.83], [-1.92, 1.11, 18.61], [-1.92, 1.11, 20.97], [-3.84, 2.22, 21.75], [-3.84, 2.22, 24.1], [-3.84, -0.0, 24.88], [-3.84, 0.02, 27.25], [-1.92, 1.11, 28.08], [-1.96, 1.1, 30.46], [-3.8, 2.29, 31.36], [-3.83, 0.01, 6.97], [-5.75, 3.33, 8.46], [-3.83, 4.44, 9.22], [-3.83, 4.44, 11.57], [-5.75, 5.55, 12.35], [-5.76, 5.54, 14.69], [-5.76, 3.33, 15.48], [-5.76, 3.33, 17.83], [-3.84, 4.43, 18.61], [-3.84, 4.43, 20.97], [-5.76, 5.54, 21.75], [-5.76, 5.54, 24.1], [-5.76, 3.33, 24.88], [-5.76, 3.31, 27.23], [-3.84, 4.43, 27.97], [-3.78, 4.39, 30.3], [-5.77, 5.46, 30.98], [-5.75, 3.33, 6.97], [-7.67, 0.0, 8.46], [-5.75, 1.11, 9.22], [-5.75, 1.11, 11.57], [-7.67, 2.22, 12.35], [-0.0, 2.22, 14.69], [-7.68, -0.0, 15.48], [-7.68, -0.0, 17.83], [-5.76, 1.11, 18.61], [-5.76, 1.11, 20.97], [-7.68, 2.22, 21.75], [-7.68, 2.22, 24.1], [-7.68, -0.0, 24.88], [-0.0, 0.02, 27.24], [-5.77, 1.11, 28.11], [-5.71, 1.16, 30.51], [-0.03, 2.32, 31.16], [-7.67, 0.01, 6.97], [-1.91, 3.33, 8.46], [-7.67, 4.44, 9.22], [-7.67, 4.44, 11.57], [-1.91, 5.55, 12.35], [-1.92, 5.54, 14.69], [-1.92, 3.33, 15.48], [-1.92, 3.33, 17.83], [-0.0, 4.43, 18.61], [-0.0, 4.43, 20.97], [-1.92, 5.54, 21.75], [-1.92, 5.54, 24.1], [-1.92, 3.33, 24.88], [-1.93, 3.3, 27.21], [-0.02, 4.43, 27.94], [-0.1, 4.49, 30.25], [-1.95, 5.52, 31.26], [-1.91, 3.33, 6.97], [-0.77, 3.39, 53.51], [-5.97, 4.95, 52.48], [-0.38, 0.64, 52.45], [-4.67, 0.9, 52.26], [-6.35, 6.65, 51.9], [-4.63, 3.18, 51.66], [-2.45, 0.02, 51.65], [-0.68, 3.11, 51.82], [-2.43, 2.3, 51.39], [-6.6, 2.5, 51.12], [-1.11, 4.84, 51.11], [-3.99, 5.17, 50.61], [-6.63, 6.54, 50.06], [-2.1, 0.34, 49.54], [-4.26, 2.67, 49.51], [-0.75, 2.86, 49.17], [-2.47, 2.09, 48.98], [-0.53, 5.23, 48.9], [-6.35, 1.84, 48.84], [-4.37, 5.06, 48.77], [-6.09, 4.27, 48.45], [-2.64, 4.43, 48.21], [-4.67, 0.14, 48.18], [-0.14, 0.51, 47.63], [-2.74, 1.89, 47.17], [-5.86, 2.26, 46.63], [-0.28, 4.62, 46.6], [-4.47, 4.78, 46.36], [-6.21, 4.0, 46.07], [-4.27, 0.55, 45.95], [-2.36, 3.8, 45.93], [-0.42, 0.35, 45.8], [-2.16, 6.22, 45.52], [-6.35, 6.37, 45.28], [-0.76, 2.09, 45.24], [-3.88, 2.46, 44.7], [-6.48, 3.84, 44.25], [-1.92, 4.21, 43.71], [-4.02, 6.57, 43.67], [-0.53, 0.08, 43.44], [-2.26, 5.95, 43.15], [-0.33, 2.5, 43.03], [-6.1, 5.74, 43.0], [-4.16, 2.3, 42.88], [-5.89, 1.52, 42.59], [-2.41, 1.67, 42.36], [-4.5, 4.04, 42.32], [-7.62, 4.41, 41.78], [-2.54, 5.79, 41.32], [-5.66, 6.16, 40.78], [-0.07, 1.87, 40.75], [-4.27, 2.03, 40.51], [-6.0, 1.25, 40.23], [-4.06, 4.45, 40.1], [-2.15, 1.04, 40.08], [-0.22, 4.25, 39.96], [-1.95, 3.47, 39.67], [-6.14, 3.62, 39.43], [-0.56, 5.99, 39.4], [-3.67, 6.36, 38.86], [-6.29, 1.1, 38.38], [-1.73, 1.49, 37.81], [-3.79, 3.86, 37.76], [-0.3, 3.99, 37.54], [-2.04, 3.22, 37.24], [-0.1, 6.4, 37.25], [-5.86, 2.99, 37.17], [-3.92, 6.18, 37.06], [-5.69, 5.43, 36.66], [-2.16, 5.6, 36.55], [-4.27, 1.28, 36.5], [-7.44, 1.72, 35.95], [-2.32, 3.13, 35.35], [-5.37, 3.39, 34.88], [-7.58, 5.72, 34.85], [-3.96, 5.89, 34.69], [-5.72, 5.17, 34.43], [-3.85, 1.6, 34.31], [-1.94, 5.08, 34.25], [-7.65, 1.23, 34.2], [-1.78, 0.67, 34.06], [-5.89, 0.67, 33.84], [-0.1, 2.58, 32.86], [-5.8, 5.01, 32.59]], "relaxed_positions_A": [[-3.83, 0.0, 8.46], [-1.91, 1.11, 9.22], [-1.91, 1.11, 11.57], [-3.83, 2.22, 12.35], [-3.84, 2.22, 14.69], [-3.84, 0.0, 15.48], [-3.84, 0.0, 17.83], [-1.92, 1.11, 18.61], [-1.92, 1.11, 20.97], [-3.84, 2.22, 21.75], [-3.84, 2.22, 24.1], [-3.84, 0.0, 24.88], [-3.84, 0.02, 27.26], [-1.91, 1.11, 28.08], [-1.95, 1.12, 30.45], [-3.78, 2.31, 31.36], [-3.83, 0.01, 6.97], [-5.75, 3.33, 8.46], [-3.83, 4.44, 9.22], [-3.83, 4.44, 11.57], [-5.75, 5.55, 12.35], [-5.76, 5.54, 14.69], [-5.76, 3.33, 15.48], [-5.76, 3.33, 17.83], [-3.84, 4.43, 18.61], [-3.84, 4.43, 20.97], [-5.76, 5.54, 21.75], [-5.76, 5.54, 24.1], [-5.76, 3.33, 24.88], [-5.75, 3.31, 27.24], [-3.83, 4.43, 27.98], [-3.75, 4.41, 30.31], [-5.74, 5.47, 30.95], [-5.75, 3.33, 6.97], [-7.67, 0.0, 8.46], [-5.75, 1.11, 9.22], [-5.75, 1.11, 11.57], [-7.67, 2.22, 12.35], [0.0, 2.22, 14.69], [-7.68, 0.0, 15.48], [-7.68, 0.0, 17.83], [-5.76, 1.11, 18.61], [-5.76, 1.11, 20.97], [-7.68, 2.22, 21.75], [-7.68, 2.22, 24.1], [-7.68, 0.0, 24.88], [0.01, 0.02, 27.25], [-5.76, 1.11, 28.11], [-5.7, 1.17, 30.53], [-0.02, 2.32, 31.15], [-7.67, 0.01, 6.97], [-1.91, 3.33, 8.46], [-7.67, 4.44, 9.22], [-7.67, 4.44, 11.57], [-1.91, 5.55, 12.35], [-1.92, 5.54, 14.69], [-1.92, 3.33, 15.48], [-1.92, 3.33, 17.83], [0.0, 4.43, 18.61], [0.0, 4.43, 20.97], [-1.92, 5.54, 21.75], [-1.92, 5.54, 24.1], [-1.92, 3.33, 24.88], [-1.92, 3.3, 27.21], [-0.01, 4.43, 27.94], [-0.08, 4.49, 30.26], [-1.92, 5.55, 31.27], [-1.91, 3.33, 6.97], [-0.78, 3.41, 53.5], [-5.98, 4.97, 52.47], [-0.39, 0.66, 52.44], [-4.68, 0.92, 52.25], [-6.36, 6.66, 51.89], [-4.64, 3.2, 51.65], [-2.46, 0.04, 51.64], [-0.69, 3.13, 51.81], [-2.44, 2.31, 51.38], [-6.61, 2.52, 51.11], [-1.12, 4.86, 51.1], [-4.0, 5.18, 50.6], [-6.65, 6.55, 50.05], [-2.11, 0.36, 49.53], [-4.27, 2.68, 49.5], [-0.77, 2.87, 49.16], [-2.48, 2.11, 48.97], [-0.54, 5.24, 48.89], [-6.36, 1.85, 48.83], [-4.38, 5.08, 48.76], [-6.1, 4.29, 48.44], [-2.65, 4.45, 48.2], [-4.68, 0.16, 48.17], [-0.16, 0.52, 47.62], [-2.76, 1.9, 47.16], [-5.87, 2.28, 46.62], [-0.29, 4.64, 46.59], [-4.48, 4.8, 46.35], [-6.22, 4.02, 46.06], [-4.28, 0.57, 45.94], [-2.37, 3.81, 45.92], [-0.43, 0.36, 45.79], [-2.17, 6.23, 45.51], [-6.36, 6.39, 45.27], [-0.78, 2.1, 45.23], [-3.89, 2.47, 44.69], [-6.49, 3.85, 44.24], [-1.93, 4.23, 43.7], [-4.03, 6.59, 43.66], [-0.54, 0.09, 43.43], [-2.28, 5.97, 43.14], [-0.34, 2.52, 43.02], [-6.11, 5.76, 42.99], [-4.17, 2.31, 42.87], [-5.9, 1.53, 42.58], [-2.42, 1.69, 42.35], [-4.51, 4.05, 42.31], [-7.63, 4.42, 41.77], [-2.55, 5.8, 41.31], [-5.67, 6.18, 40.77], [-0.09, 1.89, 40.74], [-4.28, 2.04, 40.5], [-6.01, 1.27, 40.22], [-4.08, 4.47, 40.09], [-2.16, 1.06, 40.07], [-0.23, 4.26, 39.95], [-1.96, 3.48, 39.66], [-6.16, 3.64, 39.42], [-0.57, 6.0, 39.39], [-3.69, 6.37, 38.85], [-6.29, 1.1, 38.39], [-1.74, 1.5, 37.83], [-3.8, 3.83, 37.78], [-0.31, 3.99, 37.58], [-2.05, 3.23, 37.22], [-0.13, 6.41, 37.21], [-5.88, 3.01, 37.13], [-3.94, 6.19, 37.03], [-5.71, 5.43, 36.7], [-2.17, 5.56, 36.59], [-4.26, 1.29, 36.5], [-7.45, 1.73, 35.96], [-2.31, 3.12, 35.35], [-5.38, 3.4, 34.9], [-7.6, 5.7, 34.86], [-3.96, 5.88, 34.74], [-5.74, 5.18, 34.4], [-3.87, 1.61, 34.28], [-1.96, 5.07, 34.19], [-7.67, 1.25, 34.2], [-1.8, 0.65, 34.12], [-5.9, 0.65, 33.88], [-0.1, 2.58, 32.88], [-5.78, 5.01, 32.59]], "largest_force_eV_per_A": 0.029}, "spins_of_the_dangling_bonds": ["from a start with opposed spins, and in our DFT code's spheres, the 4 atoms with dangling bonds on Si's joining face keep 0.23 µB, of both signs, when it's bare, and next to none in the joined cell", "spin on the dangling bonds of its joining face lowers Si's bare slab by 0.21 J/m², once it's relaxed again", "starting the dangling bonds with spin lowers the joined cell by next to nothing"], "notes_on_the_results": {"warnings": ["Alone, the slab of Si isn't fully reconstructed, and only its spins keep states out of the depths of its gap. Its bare levels, the dipole and the work may therefore be far from a real surface's, and so may the line-up where the crystals hardly bond.", "The dangling bonds' spins were started only in the collinear ways that the method names, on structures that were found without them. r²SCAN often favours magnetism too much, and the real face may have none."]}, "run_times": ["structure search with the learned potential PET-MAD and D3 (152 atoms): 296 s on 16 vCPUs (AMD EPYC).", "r²SCAN+rVV10 potentials and edges of a bulk crystal in our DFT code, 2 runs (2 to 12 atoms): 5 s each on 16 vCPUs (AMD EPYC, Intel Xeon).", "HSE06 band edges of a bulk crystal in our DFT code, 2 runs (2 to 12 atoms): 6 to 24 s each on 16 vCPUs (Intel Xeon).", "r²SCAN+rVV10 relaxation of a slab in our DFT code, 3 runs (68 to 152 atoms): 50 to 270 s each on 16 vCPUs (AMD EPYC).", "r²SCAN+rVV10 single point of a slab in our DFT code, 3 runs (68 to 152 atoms): 35 to 142 s each on 16 vCPUs (AMD EPYC).", "r²SCAN+rVV10 single point of a slab, from further starts of its spins, in our DFT code, 3 runs (68 atoms): 115 to 166 s each on 16 vCPUs (Intel Xeon).", "r²SCAN+rVV10 relaxation of a slab, from further starts of its spins, in our DFT code (68 atoms): 393 s on 16 vCPUs (Intel Xeon).", "r²SCAN+rVV10 single point of a slab, from further starts of its spins, in our DFT code (152 atoms): 233 s on 60 vCPUs (Intel Xeon).", "HSE06 band edges of Si, at listed points and over the zone, in our DFT code (2 atoms): 7 s on 16 vCPUs (AMD EPYC).", "HSE06 band edges of YNbO₄, at listed points and over the zone, in our DFT code (12 atoms): 17 s on 16 vCPUs (AMD EPYC)."]}